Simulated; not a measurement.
{"formula": "BaCa6O(AsO4)4", "space_group": "R-3m", "property": "orbital make-up of the electronic states", "method": {"name": "r²SCAN, with Löwdin's projections of the states", "program": "our DFT code", "known_error": "In our tests on 61 crystals, our DFT code and VASP agreed within 0.05 eV on a centre and 1 point on a share nine times in ten, but another choice of orbitals often changes a share by 10 to 60% of itself, and typically moves a centre by 0.1 eV, or by 0.3 for an early metal's d and 0.7 for a metal's p."}, "notes": ["Our DFT code projects the states on free atoms' orbitals, made orthogonal by Löwdin's method, and our own script averages over energy, so counts and shares are approximate.", "A shell's centre is the mean energy of the middle 80% of its filled states, over all its element's atoms, and its marks are the means around their 10% and 90% points. Its count includes its share of the bonds, so a formally empty shell has one too.", "What a shell has below the lowest energy that is counted, as in the 2s bands of N, O and F, is left out, so its count can be short.", "Energies are from the valence-band top, and states are counted down to −12 eV, or −17 for Ba 5p and As 4s. A shell may have gaps between its marks, so its centre is a mean and needn't be a level. Weight in a distant band can pull a mark far out, and the centre too.", "The shares of the highest filled and the lowest empty state are means over any states that are degenerate with them. Those within 0.3 eV can differ, since a flatter band nearby can outweigh that state.", "The empty d shells of Ba and Ca are projected on for the shares, and not for the counts.", "The d shells of Ba and Ca are wide enough to take in part of the neighbours' states, so their weight in the filled states can be too high.", "These states are calculated without spin–orbit coupling, which would split Ba 5p.", "The remaining notes are on the crystal's structure and ground state.", "The gap in r²SCAN is typically 20 to 30% too narrow, by our tests."], "caution": "Some of these results are doubtful; see the notes after them.", "values": {"filled_shells": {"Ba 5p": {"electrons_per_atom": 5.9, "centre_eV": -11.41, "lower_mark_eV": -11.7, "upper_mark_eV": -10.7}, "As 4s": {"electrons_per_atom": 0.5, "centre_eV": -8.94, "lower_mark_eV": -9.4, "upper_mark_eV": -8.5}, "As 4p": {"electrons_per_atom": 1.2, "centre_eV": -5.54, "lower_mark_eV": -6.1, "upper_mark_eV": -4.2}, "O 2p": {"electrons_per_atom": 5.1, "centre_eV": -3.13, "lower_mark_eV": -6.2, "upper_mark_eV": -1.2}}, "shares_within_0.3_eV_of_the_valence_band_top_percent": {"O 2p": 88, "Ca 3d": 7, "the rest": 4}, "shares_within_0.3_eV_of_the_conduction_band_bottom_percent": {"O 2p": 15, "As 4s": 11, "Ba 5d": 3, "Ca 3d": 3, "the rest": 67}, "shares_of_the_highest_filled_state_percent": {"O 2p": 90, "Ca 3d": 7, "the rest": 3}, "shares_of_the_lowest_empty_state_percent": {"O 2p": 12, "As 4s": 10, "Ca 3d": 3, "Ba 5d": 3, "the rest": 72}}, "structure": {"cell": {"a": 7.249, "c": 25.952}, "sites": [["Ba", "3a", 0, 0, 0], ["Ca", "18h", 0.1535, 0.8465, 0.4373], ["As", "6c", 0, 0, 0.1343], ["As", "6c", 0, 0, 0.3171], ["O", "3b", 0, 0, 0.5], ["O", "6c", 0, 0, 0.1995], ["O", "6c", 0, 0, 0.383], ["O", "18h", 0.1252, 0.8748, 0.707], ["O", "18h", 0.1277, 0.8723, 0.116]], "relaxed_in": "r²SCAN", "starting_structure": "a guess, made by putting other elements into another crystal's structure, and relaxing or resizing it with learned potentials"}, "ground_state": {"method": "r²SCAN", "program": "our DFT code", "energy_above_hull_meV_per_atom": 0, "magnetic_order": "none"}, "notes_on_the_results": {"notes": ["The highest energy at which Ba 5p holds most of the states is −11.22 eV, and the next band begins 1.75 eV above that.", "The rest of the states lies in shells that aren't named, such as most elements' outer s, or in no orbital, as between the atoms. At the conduction-band bottom it is so large that the named shells are a poor description. Most metals' empty p shells aren't projected on, so their neighbours' counts and shares take in part of that weight."]}, "run_times": {"this_property": ["Our DFT code, r²SCAN single point with density of states, 2 runs (28 atoms, 4×4×4 k-mesh, 9×9×9 k-mesh for the density of states): 36 to 38 s each on 16 vCPUs (AMD EPYC).", "Of these, the runs added for the analysis of the shells (methods run: r²SCAN) used 9.6 vCPU-minutes.", "Of these, the runs added for the analysis of the band edges (methods run: r²SCAN) used 10 vCPU-minutes.", "A calculation may also rest on runs that weren't added for it."]}}